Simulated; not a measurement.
{"material": "Pmc2₁ ScAlN₂(100) [wurtzite (11-20)] on P6₃/mmc AgCoO₂(0001)", "family": "junctions of semiconductors and insulators", "design": {"substrate": "AgCoO2", "film": "ScAlN2", "fit": 1}, "method": "One abrupt interface between two stoichiometric slabs in vacuum, at 0 K, with the film strained to the substrate. Indices are on the axes of each space group's standard setting. Each crystal was relaxed beforehand in r²SCAN+rVV10 in VASP. The learned potential PET-MAD ranked its faces and endings, and with D3 chose the arrangement, and but for magnetic metals and some other magnets set the film's thinning and inner displacements and each slab's far face, which DFT holds as they are. r²SCAN+rVV10 in our DFT code (PAW, 480 eV, dipole correction) relaxed up to 6 Å on each side of the interface, and the same atoms of each slab alone, for up to three pairs of endings. The values are those of the pair with the highest work of separation less the cost of its two cuts, which is the potential's less what the bare slabs gain in DFT. Band edges are those of the unstrained bulk crystals in HSE06, plus any spin–orbit shift from r²SCAN in VASP, lined up by the atoms' potentials in each slab's middle, and followed to the interface along any field there.", "check_against_measurements": {"summary": "The valence offsets were compared with published measurements on 103 pairs, whatever face was measured, and the conduction offsets on 40, many of them derived from measured gaps. They were 0.91 and 0.93 eV off (root mean square). Half of the valence offsets were within 0.38 eV, but 19 missed by over 1 eV, and the worst by 3.9 eV. Sorted afterwards, those with a face that is said to be made neutral by a partly filled plane, or with a warning of a field, did no better than predicting no change, and those with a gap of over 6 eV were about 1.2 eV off. The work and the dipole are unchecked. About a fifth of the library was added after this comparison: most of its magnets, ordered alloys and semimetals, every crystal of over 24 atoms, and those with Pr, Nd or a noble gas.", "properties": {"valence offset": {"bar": "missed, with a mean error in a change of 0.92 eV, against a bar of 0.35 and 1.76 for predicting no change", "least_change_taken_as_resolved": "0.95 eV"}, "conduction offset": {"bar": "missed, with a mean error in a change of 0.70 eV, against a bar of 0.35 and 1.42 for predicting no change", "least_change_taken_as_resolved": "0.95 eV"}}}, "warnings": ["Under this face, ScAlN₂'s ordered cell has planes with unlike shares of Sc and Al, where a random alloy's are alike. So its bare levels and the values belong to this ordering and ending, and needn't be the alloy's.", "ScAlN₂ is a small ordered cell, which stands for a crystal whose mixed atoms are usually disordered. Its gap and band edges may differ from a random one's by a few tenths of an eV.", "Nothing tests how far the two crystals would react in time, or whether this interface could be grown. Other faces, endings or oxygen contents can give very different values."], "caution": "Some of these results are doubtful; see the notes after them.", "substrate": {"formula": "AgCoO2", "space_group": "P6_3/mmc", "lattice_lengths_A": [2.853, 2.853, 12.242], "face": "(0001)", "cells_in_the_ending": 2, "outer_planes_before_relaxing": "Ag, O₂ at 2.1 Å", "on_the_relaxed_bare_face": "each element's outermost atom lies at a depth of 0.0 Å for Ag, 1.7 Å for O and 2.7 Å for Co", "hse06_gap_eV": 2.8, "r2scan_rvv10_gap_without_spin_orbit_coupling_eV": 1.12, "spin_orbit_coupling_included": true, "bare_ionisation_energy_eV": 5.26, "bare_electron_affinity_eV": 2.47}, "film": {"formula": "ScAlN2", "space_group": "Pmc2_1", "lattice_lengths_A": [3.322, 5.916, 4.934], "face": "(100)", "cells_in_the_ending": 1, "outer_planes_before_relaxing": "Sc₂N₂, Al₂N₂ at 1.7 Å", "on_the_relaxed_bare_face": "each element's outermost atom lies at a depth of 0.0 Å for Sc, 0.1 Å for N and 1.7 Å for Al", "note": "The lattice lengths are the unstrained crystal's, and the bare levels the strained film's.", "hse06_gap_eV": 4.21, "r2scan_rvv10_gap_without_spin_orbit_coupling_eV": 3.37, "spin_orbit_coupling_included": false, "bare_ionisation_energy_eV": 3.91, "bare_electron_affinity_eV": -0.3}, "fit": "1 cell of ScAlN₂(100) on 4 of AgCoO₂(0001), with [001] along [1-100], in 28.2 Å² and 112 atoms; the film is strained by +0.1% and −3.5% in the plane and +2.0% along its normal", "values": {"valence_offset_eV": -0.88, "conduction_offset_eV": 0.53, "work_of_separation_J_per_m2": 2.43, "shortest_distance_across_A": 2.07, "interface_dipole_eV": -2.23, "alignment": "straddling (type I), with the lower conduction edge in AgCoO₂ and the higher valence edge in AgCoO₂"}, "standard_errors": {}, "definitions": {"valence_offset_eV": "The film's valence edge less the substrate's.", "conduction_offset_eV": "The film's conduction edge less the substrate's.", "work_of_separation_J_per_m2": "The energy to part the interface into two relaxed slabs, with the film still strained.", "shortest_distance_across_A": "The shortest distance between an atom of the substrate and one of the film.", "interface_dipole_eV": "How far joining raises the film's levels against the substrate's, from where a common vacuum level puts them."}, "search": ["the learned potential PET-MAD, with D3's dispersion, relaxed 32 placings of 2 pairs of endings, and has a work of separation of 2.31 J/m² for this one", "AgCoO₂(0001) is made neutral by a partly filled outer plane, and ends, before relaxing and in 2 cells of its face, in Ag, O₂ at 2.1 Å", "ScAlN₂ ends, before relaxing and in one cell of its face, in Sc₂N₂, Al₂N₂ at 1.7 Å", "ScAlN₂'s indices are on its ordered cell's axes, and its (100) is the (11-20) face of its parent wurtzite"], "other_endings": ["in the same DFT with ScAlN₂ ending in Al₂N₂, Sc₂N₂ at 1.7 Å, which ranks 0.73 J/m² behind: valence offset −1.78 eV, conduction offset −0.36 eV, dipole −0.20 eV and work of separation 1.70 J/m², with a bare ionisation energy of 6.84 eV for ScAlN₂ and N–Ag nearest across (its joined cell's furthest atom, of Ag, moved 1.67 Å; less sure, for a field in a slab, states deep in a bare slab's gap, a rearranged joined cell and a rearranged bare slab)"], "bonding": "shortest distance across 2.07 Å (N–Ag, the film's atom first); contacts within 1.17 times their covalent radii and 0.7 Å of both atoms' shortest: N–Ag 7.1 per nm² at 2.07–2.08 Å", "structure": {"cell_A": [[0.0, 4.941, 0.0], [-5.706, 0.0, 0.0], [0.0, 0.0, 57.6]], "symbols": "Ag O O Co Co O O Ag Ag O O Co Co O O Ag Ag O O Co Co O O Ag Ag O O Co Co O O Ag Ag O O Co Co O O Ag Ag O O Co Co O O Ag Ag O O Co Co O O Ag Ag O O Co Co O O Ag Al Al N N Sc Sc N N Al Al N N Sc Sc N N Al Al N N Sc Sc N N Al Al N N Sc Sc N N Al Al N N Sc Sc N N Al Al N N Sc Sc N N", "substrate_atoms": 64, "positions_from_the_learned_potential_A": [[-1.42, 0.67, 6.78], [-1.43, 4.15, 8.5], [-2.85, 1.62, 8.46], [-2.85, 0.0, 9.46], [-1.43, 2.48, 9.4], [-1.43, 0.84, 10.38], [-2.85, 3.28, 10.37], [-1.43, 0.82, 12.48], [-2.85, 3.29, 12.48], [-1.43, 0.82, 14.58], [-2.85, 3.29, 14.58], [-2.85, 0.0, 15.54], [-1.43, 2.47, 15.54], [-1.43, 4.12, 16.5], [-2.85, 1.65, 16.5], [-1.43, 4.12, 18.6], [-2.85, 1.65, 18.6], [-1.43, 4.12, 20.7], [-2.85, 1.65, 20.7], [-2.85, 0.0, 21.66], [-1.43, 2.47, 21.66], [-1.43, 0.82, 22.62], [-2.85, 3.29, 22.62], [-1.43, 0.82, 24.72], [-2.85, 3.29, 24.72], [-1.42, 0.83, 26.82], [-2.84, 3.3, 26.8], [-2.84, 4.94, 27.74], [-1.42, 2.49, 27.78], [-1.44, 4.13, 28.75], [-2.87, 1.65, 28.68], [-2.54, 1.01, 30.56], [-4.27, 0.67, 6.78], [-4.28, 4.15, 8.5], [-0.0, 1.62, 8.46], [-0.0, 0.0, 9.46], [-4.28, 2.48, 9.4], [-4.28, 0.84, 10.38], [-0.0, 3.28, 10.37], [-4.28, 0.82, 12.48], [-0.0, 3.29, 12.48], [-4.28, 0.82, 14.58], [-0.0, 3.29, 14.58], [0.0, 0.0, 15.54], [-4.28, 2.47, 15.54], [-4.28, 4.12, 16.5], [-5.71, 1.65, 16.5], [-4.28, 4.12, 18.6], [-5.71, 1.65, 18.6], [-4.28, 4.12, 20.7], [-5.71, 1.65, 20.7], [0.0, 0.0, 21.66], [-4.28, 2.47, 21.66], [-4.28, 0.82, 22.62], [-0.0, 3.29, 22.62], [-4.28, 0.82, 24.72], [-0.0, 3.29, 24.72], [-4.3, 0.82, 26.8], [-0.02, 3.3, 26.82], [-0.02, 0.02, 27.78], [-4.3, 2.47, 27.74], [-4.27, 4.12, 28.68], [-0.0, 1.66, 28.75], [-4.62, 3.47, 30.56], [-2.86, 1.07, 50.52], [-4.31, 3.54, 50.52], [-2.7, 2.82, 50.82], [-4.46, 0.35, 50.82], [-1.71, 3.37, 49.15], [-5.46, 0.9, 49.15], [-1.82, 0.57, 49.06], [-5.36, 3.04, 49.06], [-2.67, 1.0, 47.38], [-4.5, 3.47, 47.38], [-2.75, 2.87, 47.43], [-4.43, 0.4, 47.43], [-1.75, 3.38, 45.72], [-5.42, 0.92, 45.72], [-1.8, 0.59, 45.72], [-5.38, 3.08, 45.72], [-2.66, 0.99, 44.03], [-4.51, 3.47, 44.03], [-2.76, 2.86, 44.03], [-4.41, 0.41, 44.03], [-1.75, 3.38, 42.34], [-5.42, 0.92, 42.34], [-1.8, 0.59, 42.34], [-5.38, 3.08, 42.34], [-2.66, 0.99, 40.64], [-4.51, 3.47, 40.64], [-2.76, 2.86, 40.64], [-4.41, 0.41, 40.64], [-1.75, 3.38, 38.95], [-5.42, 0.92, 38.95], [-1.8, 0.59, 38.95], [-5.38, 3.08, 38.95], [-2.66, 0.99, 37.25], [-4.51, 3.47, 37.25], [-2.76, 2.86, 37.25], [-4.41, 0.41, 37.25], [-1.75, 3.37, 35.57], [-5.42, 0.9, 35.56], [-1.8, 0.59, 35.58], [-5.37, 3.06, 35.58], [-2.65, 0.97, 33.92], [-4.52, 3.44, 33.92], [-2.75, 2.85, 33.82], [-4.41, 0.38, 33.82], [-1.79, 3.34, 32.11], [-5.37, 0.87, 32.11], [-1.68, 0.48, 32.36], [-5.49, 2.95, 32.36]], "relaxed_positions_A": [[-1.42, 0.67, 6.78], [-1.43, 4.15, 8.5], [-2.85, 1.62, 8.46], [-2.85, 0.0, 9.46], [-1.43, 2.48, 9.4], [-1.43, 0.84, 10.38], [-2.85, 3.28, 10.37], [-1.43, 0.82, 12.48], [-2.85, 3.29, 12.48], [-1.43, 0.82, 14.58], [-2.85, 3.29, 14.58], [-2.85, 0.0, 15.54], [-1.43, 2.47, 15.54], [-1.43, 4.12, 16.5], [-2.85, 1.65, 16.5], [-1.43, 4.12, 18.6], [-2.85, 1.65, 18.6], [-1.43, 4.12, 20.7], [-2.85, 1.65, 20.7], [-2.85, 0.0, 21.66], [-1.43, 2.47, 21.66], [-1.43, 0.82, 22.62], [-2.85, 3.29, 22.62], [-1.43, 0.82, 24.72], [-2.85, 3.29, 24.72], [-1.42, 0.84, 26.83], [-2.84, 3.3, 26.81], [-2.84, 4.94, 27.75], [-1.42, 2.5, 27.8], [-1.44, 4.14, 28.79], [-2.88, 1.66, 28.69], [-2.5, 0.96, 30.55], [-4.27, 0.67, 6.78], [-4.28, 4.15, 8.5], [-0.0, 1.62, 8.46], [-0.0, 0.0, 9.46], [-4.28, 2.48, 9.4], [-4.28, 0.84, 10.38], [-0.0, 3.28, 10.37], [-4.28, 0.82, 12.48], [0.0, 3.29, 12.48], [-4.28, 0.82, 14.58], [0.0, 3.29, 14.58], [0.0, 0.0, 15.54], [-4.28, 2.47, 15.54], [-4.28, 4.12, 16.5], [-5.71, 1.65, 16.5], [-4.28, 4.12, 18.6], [-5.71, 1.65, 18.6], [-4.28, 4.12, 20.7], [-5.71, 1.65, 20.7], [0.0, 0.0, 21.66], [-4.28, 2.47, 21.66], [-4.28, 0.82, 22.62], [0.0, 3.29, 22.62], [-4.28, 0.82, 24.72], [0.0, 3.29, 24.72], [-4.3, 0.83, 26.81], [-0.02, 3.31, 26.83], [-0.02, 0.02, 27.8], [-4.3, 2.47, 27.75], [-4.26, 4.13, 28.69], [0.01, 1.66, 28.79], [-4.65, 3.43, 30.55], [-2.86, 1.08, 50.47], [-4.31, 3.55, 50.47], [-2.7, 2.83, 50.77], [-4.46, 0.36, 50.78], [-1.71, 3.38, 49.1], [-5.46, 0.91, 49.1], [-1.81, 0.58, 49.02], [-5.35, 3.05, 49.02], [-2.67, 1.0, 47.34], [-4.5, 3.48, 47.34], [-2.75, 2.87, 47.39], [-4.43, 0.41, 47.39], [-1.75, 3.39, 45.68], [-5.42, 0.92, 45.68], [-1.8, 0.6, 45.68], [-5.38, 3.09, 45.68], [-2.65, 1.0, 43.98], [-4.51, 3.48, 43.98], [-2.76, 2.86, 43.98], [-4.41, 0.41, 43.98], [-1.75, 3.39, 42.29], [-5.42, 0.92, 42.29], [-1.8, 0.6, 42.29], [-5.38, 3.09, 42.29], [-2.65, 1.0, 40.6], [-4.51, 3.48, 40.6], [-2.76, 2.86, 40.6], [-4.41, 0.41, 40.6], [-1.75, 3.39, 38.9], [-5.42, 0.92, 38.9], [-1.8, 0.6, 38.9], [-5.38, 3.09, 38.9], [-2.65, 1.0, 37.21], [-4.51, 3.48, 37.21], [-2.76, 2.86, 37.21], [-4.41, 0.41, 37.21], [-1.75, 3.37, 35.51], [-5.42, 0.9, 35.5], [-1.79, 0.58, 35.55], [-5.37, 3.06, 35.55], [-2.64, 0.97, 33.88], [-4.52, 3.44, 33.88], [-2.75, 2.85, 33.78], [-4.41, 0.38, 33.78], [-1.79, 3.33, 32.06], [-5.37, 0.86, 32.05], [-1.65, 0.45, 32.37], [-5.51, 2.92, 32.37]], "largest_force_eV_per_A": 0.053}, "notes_on_the_results": {"warnings": ["Alone, the slab of AgCoO₂ has states deep in its gap, as a face that isn't fully reconstructed does. Its bare levels, the dipole and the work may therefore be far from a real surface's, and so may the line-up where the crystals hardly bond.", "The joined cell has rearranged, moving an atom of Ag in AgCoO₂ by 2.1 Å, and another search could end elsewhere.", "Alone, the slab of AgCoO₂ has rearranged, moving an atom of Ag by 1.6 Å. Its bare levels are that slab's, and the work is measured against it."]}, "run_times": ["structure search with the learned potential PET-MAD and D3 (112 atoms): 374 s on 16 vCPUs (AMD EPYC).", "r²SCAN+rVV10 potentials and edges of a bulk crystal in our DFT code, 2 runs (8 atoms): 4 s each on 16 vCPUs (AMD EPYC).", "HSE06 band edges of a bulk crystal in our DFT code, 2 runs (8 atoms): 5 to 9 s each on 16 vCPUs (AMD EPYC).", "r²SCAN+rVV10 relaxation of a slab in our DFT code, 4 runs (48 to 112 atoms): 40 to 441 s each on 16 vCPUs (Intel Xeon).", "r²SCAN+rVV10 single point of a slab in our DFT code, 5 runs (48 to 112 atoms): 21 to 204 s each on 16 vCPUs (Intel Xeon).", "r²SCAN+rVV10 relaxation of a slab in our DFT code (112 atoms): 643 s on 16 vCPUs (Intel Xeon)."]}